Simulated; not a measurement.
{"material": "I-42d SiO₂(100) on R-3c RhF₃(10-14)", "family": "junctions of semiconductors and insulators", "design": {"substrate": "RhF3", "film": "SiO2 I-42d", "fit": 1}, "method": "One abrupt interface between two stoichiometric slabs in vacuum, at 0 K, with the film strained to the substrate. Indices are on the axes of each space group's standard setting. Each crystal was relaxed beforehand in r²SCAN+rVV10 in VASP. The learned potential PET-MAD ranked its faces and endings, and with D3 chose the arrangement, and but for magnetic metals and some other magnets set the film's thinning and inner displacements and each slab's far face, which DFT holds as they are. r²SCAN+rVV10 in our DFT code (PAW, 480 eV, dipole correction) relaxed up to 6 Å on each side of the interface, and the same atoms of each slab alone, for up to three pairs of endings. The values are those of the pair with the highest work of separation less the cost of its two cuts, which is the potential's less what the bare slabs gain in DFT. That pair's bare film is then compared, by its shape, with a table, made once beforehand, of the substrates that this library's calculations relaxed for the same cut of its face. Here the most like of them lies clearly above the lowest in a cell that tiles this one, of those with no more paired anions. So the film is also started from that lowest slab, strained to fit, and relaxed and run in the same way as the search's. It ends 0.94 J/m² lower, so the work of separation, the film's bare levels and the dipole are that film's. The field that carries the film's band edges to the interface in the joined cell is still fitted with the search's own film. Band edges are those of the unstrained bulk crystals in HSE06, plus any spin–orbit shift, lined up by the atoms' potentials in each slab's middle, and followed to the interface along any field there. The spin–orbit shifts of RhF₃ are from r²SCAN in VASP.", "check_against_measurements": {"summary": "The valence offsets were compared with published measurements on 103 pairs, whatever face was measured, and the conduction offsets on 40, many of them derived from measured gaps. They were 0.91 and 0.93 eV off (root mean square). Half of the valence offsets were within 0.38 eV, but 19 missed by over 1 eV, and the worst by 3.9 eV. Sorted afterwards, those with a face that is said to be made neutral by a partly filled plane, or with a warning of a field, did no better than predicting no change, and those with a gap of over 6 eV were about 1.2 eV off. The work and the dipole are unchecked. About a fifth of the library was added after this comparison: most of its magnets, ordered alloys and semimetals, every crystal of over 24 atoms, and those with Pr, Nd or a noble gas.", "properties": {"valence offset": {"bar": "missed, with a mean error in a change of 0.92 eV, against a bar of 0.35 and 1.76 for predicting no change", "least_change_taken_as_resolved": "0.95 eV"}, "conduction offset": {"bar": "missed, with a mean error in a change of 0.70 eV, against a bar of 0.35 and 1.42 for predicting no change", "least_change_taken_as_resolved": "0.95 eV"}}}, "known_limit": "Our DFT code often warns that a k-mesh, which is shifted off Γ, lacks the crystal's symmetry. For 107 bulk crystals with that warning, the HSE06 gaps were within 0.1 eV of VASP's. Its effect on the slabs is untested.", "warnings": ["Nothing tests how far the two crystals would react in time, or whether this interface could be grown. Other faces, endings or oxygen contents can give very different values."], "caution": "Some of these results are doubtful; see the notes after them.", "substrate": {"formula": "RhF3", "space_group": "R-3c", "lattice_lengths_A": [4.837, 4.837, 13.542], "face": "(10-14)", "cells_in_the_ending": 1, "outer_planes_before_relaxing": "F, F at 0.9 Å, Rh₂F₂ at 1.8 Å, F₂ at 2.6 Å (the cut goes through a plane of F₂, and leaves it partly filled, with F)", "on_the_relaxed_bare_face": "each element's outermost atom lies at a depth of 0.0 Å for F and 1.7 Å for Rh", "hse06_gap_eV": 3.2, "r2scan_rvv10_gap_without_spin_orbit_coupling_eV": 1.43, "spin_orbit_coupling_included": true, "bare_ionisation_energy_eV": null, "bare_electron_affinity_eV": null}, "film": {"formula": "SiO2", "space_group": "I-42d", "lattice_lengths_A": [4.886, 4.886, 7.298], "face": "(100)", "cells_in_the_ending": 1, "outer_planes_before_relaxing": "O, O at 0.7 Å, Si₂ at 1.2 Å, O at 1.7 Å (the cut goes through a plane of O₂, and leaves it partly filled, with O)", "on_the_relaxed_bare_face": "each element's outermost atom lies at a depth of 0.0 Å for O and 1.2 Å for Si", "note": "The lattice lengths are the unstrained crystal's, and the bare levels the strained film's.", "hse06_gap_eV": 7.83, "r2scan_rvv10_gap_without_spin_orbit_coupling_eV": 6.53, "spin_orbit_coupling_included": false, "bare_ionisation_energy_eV": 9.82, "bare_electron_affinity_eV": 2.0}, "fit": "1 cell of SiO₂(100) on 1 of RhF₃(10-14), with [010] along [1-210], in 34.7 Å² and 120 atoms; the film is strained by −1.0% and −1.6% in the plane and +0.0% along its normal", "values": {"valence_offset_eV": -2.3, "conduction_offset_eV": 2.32, "work_of_separation_J_per_m2": 2.08, "shortest_distance_across_A": 1.63, "interface_dipole_eV": null, "alignment": "straddling (type I), with the lower conduction edge in RhF₃ and the higher valence edge in RhF₃"}, "standard_errors": {}, "definitions": {"valence_offset_eV": "The film's valence edge less the substrate's.", "conduction_offset_eV": "The film's conduction edge less the substrate's.", "work_of_separation_J_per_m2": "The energy to part the interface into two relaxed slabs, with the film still strained.", "shortest_distance_across_A": "The shortest distance between an atom of the substrate and one of the film.", "interface_dipole_eV": "How far joining raises the film's levels against the substrate's, from where a common vacuum level puts them."}, "search": ["the learned potential PET-MAD, with D3's dispersion, relaxed 64 placings of 3 pairs of endings, and has a work of separation of 3.00 J/m² for this one, against its own bare slabs", "RhF₃ ends, before relaxing and in one cell of its face, in F, F at 0.9 Å, Rh₂F₂ at 1.8 Å, F₂ at 2.6 Å (the cut goes through a plane of F₂, and leaves it partly filled, with F)", "SiO₂ ends, before relaxing and in one cell of its face, in O, O at 0.7 Å, Si₂ at 1.2 Å, O at 1.7 Å (the cut goes through a plane of O₂, and leaves it partly filled, with O)"], "other_endings": null, "bonding": "shortest distance across 1.63 Å (Si–F, the film's atom first); contacts within 1.17 times their covalent radii and 0.7 Å of both atoms' shortest: Si–F 2.9 per nm² at 1.63 Å, O–Rh 5.8 per nm² at 1.96–2.11 Å", "structure": {"cell_A": [[4.837, 0.0, 0.0], [0.0, 7.181, 0.0], [0.0, 0.0, 57.6]], "symbols": "F F Rh Rh F F F F F F Rh Rh F F F F F F Rh Rh F F F F F F Rh Rh F F F F F F Rh Rh F F F F F F Rh Rh F F F F F F Rh Rh F F F F F F Rh Rh F F F F F F Rh Rh F F F F O O Si Si O O O O Si Si O O O O Si Si O O O O Si Si O O O O Si Si O O O O Si Si O O O O Si Si O O O O Si Si O O", "substrate_atoms": 72, "positions_from_the_learned_potential_A": [[0.69, 2.49, 6.99], [1.48, 6.88, 7.71], [0.03, 2.67, 8.72], [0.05, 6.3, 8.75], [0.85, 4.48, 8.66], [4.02, 0.89, 8.64], [3.22, 5.54, 9.64], [1.66, 2.01, 9.59], [4.03, 3.06, 10.54], [0.8, 6.67, 10.51], [2.42, 5.93, 11.39], [2.42, 2.35, 11.4], [3.25, 0.55, 11.37], [1.58, 4.14, 11.4], [0.79, 1.61, 12.27], [4.04, 5.22, 12.27], [1.63, 6.32, 13.17], [3.21, 2.73, 13.17], [0.0, 2.0, 14.04], [0.0, 5.59, 14.04], [0.84, 3.79, 14.04], [4.0, 0.2, 14.04], [3.21, 4.86, 14.9], [1.63, 1.27, 14.9], [4.05, 2.39, 15.81], [0.79, 5.98, 15.81], [2.42, 5.25, 16.67], [2.42, 1.66, 16.67], [3.25, 7.05, 16.67], [1.58, 3.46, 16.67], [0.79, 0.93, 17.53], [4.05, 4.52, 17.53], [1.63, 5.65, 18.44], [3.21, 2.06, 18.44], [0.0, 1.33, 19.3], [0.0, 4.92, 19.3], [0.84, 3.13, 19.3], [4.0, 6.72, 19.3], [3.21, 4.19, 20.16], [1.63, 0.6, 20.16], [4.05, 1.73, 21.07], [0.79, 5.32, 21.07], [2.42, 4.59, 21.94], [2.42, 1.0, 21.94], [3.25, 6.38, 21.94], [1.58, 2.79, 21.94], [0.79, 0.27, 22.8], [4.05, 3.86, 22.8], [1.63, 4.99, 23.71], [3.21, 1.39, 23.71], [0.0, 0.67, 24.57], [0.0, 4.26, 24.57], [0.84, 2.46, 24.57], [4.0, 6.05, 24.57], [3.21, 3.53, 25.43], [1.63, 7.12, 25.43], [4.04, 1.05, 26.34], [0.8, 4.64, 26.33], [2.43, 3.92, 27.22], [2.42, 0.32, 27.2], [3.26, 5.71, 27.21], [1.6, 2.12, 27.21], [0.76, 6.77, 28.03], [4.03, 3.21, 28.12], [1.64, 4.38, 28.96], [3.24, 0.66, 28.99], [0.07, 0.02, 29.82], [0.03, 3.61, 29.91], [0.9, 1.82, 29.8], [4.05, 5.41, 30.0], [1.67, 6.53, 31.04], [0.85, 3.94, 31.6], [2.25, 6.53, 50.61], [0.6, 4.32, 49.98], [1.72, 5.55, 49.59], [4.32, 3.95, 48.95], [2.89, 4.57, 48.83], [4.49, 2.62, 48.12], [0.89, 6.03, 48.2], [2.49, 0.9, 47.56], [3.77, 1.69, 46.97], [1.36, 7.05, 47.02], [0.07, 0.67, 46.48], [1.99, 6.24, 45.76], [3.29, 2.63, 45.76], [0.22, 4.43, 45.1], [1.43, 5.34, 44.54], [3.85, 3.53, 44.54], [2.64, 4.44, 43.98], [4.41, 2.64, 43.32], [0.87, 6.23, 43.32], [2.64, 0.84, 42.66], [3.85, 1.75, 42.1], [1.43, 7.12, 42.1], [0.22, 0.85, 41.53], [1.99, 6.23, 40.88], [3.29, 2.64, 40.88], [0.22, 4.43, 40.22], [1.43, 5.34, 39.66], [3.85, 3.53, 39.66], [2.64, 4.44, 39.09], [4.41, 2.64, 38.43], [0.87, 6.23, 38.44], [2.64, 0.84, 37.78], [3.85, 1.75, 37.21], [1.43, 7.12, 37.21], [0.22, 0.84, 36.64], [1.98, 6.2, 36.01], [3.31, 2.67, 36.0], [0.38, 4.26, 35.2], [1.53, 5.3, 34.75], [3.9, 3.47, 34.73], [2.8, 4.51, 34.18], [4.25, 2.43, 33.54], [0.95, 6.27, 33.59], [2.11, 1.29, 32.65], [3.54, 1.93, 32.18], [1.12, 0.09, 32.39], [4.48, 0.54, 31.81], [3.39, 2.85, 30.91]], "relaxed_positions_A": [[0.69, 2.49, 6.99], [1.48, 6.88, 7.71], [0.03, 2.67, 8.72], [0.05, 6.3, 8.75], [0.85, 4.48, 8.66], [4.02, 0.89, 8.64], [3.22, 5.54, 9.64], [1.66, 2.01, 9.59], [4.03, 3.06, 10.54], [0.8, 6.67, 10.51], [2.42, 5.93, 11.39], [2.42, 2.35, 11.4], [3.25, 0.55, 11.37], [1.58, 4.14, 11.4], [0.79, 1.61, 12.27], [4.04, 5.22, 12.27], [1.63, 6.32, 13.17], [3.21, 2.73, 13.17], [0.0, 2.0, 14.04], [0.0, 5.59, 14.04], [0.84, 3.79, 14.04], [4.0, 0.2, 14.04], [3.21, 4.86, 14.9], [1.63, 1.27, 14.9], [4.05, 2.39, 15.81], [0.79, 5.98, 15.81], [2.42, 5.25, 16.67], [2.42, 1.66, 16.67], [3.25, 7.05, 16.67], [1.58, 3.46, 16.67], [0.79, 0.93, 17.53], [4.05, 4.52, 17.53], [1.63, 5.65, 18.44], [3.21, 2.06, 18.44], [0.0, 1.33, 19.3], [0.0, 4.92, 19.3], [0.84, 3.13, 19.3], [4.0, 6.72, 19.3], [3.21, 4.19, 20.16], [1.63, 0.6, 20.16], [4.05, 1.73, 21.07], [0.79, 5.32, 21.07], [2.42, 4.59, 21.94], [2.42, 1.0, 21.94], [3.25, 6.38, 21.94], [1.58, 2.79, 21.94], [0.79, 0.27, 22.8], [4.05, 3.86, 22.8], [1.63, 4.99, 23.71], [3.21, 1.39, 23.71], [0.0, 0.67, 24.57], [0.0, 4.26, 24.57], [0.84, 2.46, 24.57], [4.0, 6.05, 24.57], [3.21, 3.53, 25.43], [1.63, 7.12, 25.43], [4.04, 1.05, 26.34], [0.8, 4.65, 26.33], [2.43, 3.93, 27.21], [2.42, 0.32, 27.19], [3.26, 5.72, 27.21], [1.59, 2.12, 27.19], [0.75, 6.77, 28.0], [4.03, 3.21, 28.1], [1.64, 4.39, 28.96], [3.22, 0.67, 28.98], [0.05, 0.03, 29.78], [0.03, 3.61, 29.9], [0.91, 1.82, 29.77], [4.03, 5.42, 29.98], [1.65, 6.54, 31.0], [0.84, 3.95, 31.61], [2.23, 6.53, 50.57], [0.58, 4.33, 49.94], [1.71, 5.55, 49.55], [4.3, 3.96, 48.91], [2.88, 4.58, 48.79], [4.48, 2.63, 48.08], [0.88, 6.04, 48.15], [2.48, 0.91, 47.51], [3.76, 1.69, 46.93], [1.35, 7.06, 46.98], [0.06, 0.68, 46.43], [1.97, 6.25, 45.72], [3.28, 2.64, 45.72], [0.21, 4.44, 45.06], [1.42, 5.35, 44.5], [3.84, 3.54, 44.5], [2.63, 4.45, 43.94], [4.4, 2.65, 43.28], [0.86, 6.24, 43.28], [2.63, 0.85, 42.62], [3.84, 1.76, 42.06], [1.42, 7.13, 42.06], [0.21, 0.85, 41.49], [1.98, 6.24, 40.84], [3.28, 2.65, 40.84], [0.21, 4.44, 40.18], [1.42, 5.35, 39.61], [3.84, 3.54, 39.61], [2.63, 4.45, 39.05], [4.4, 2.65, 38.39], [0.86, 6.24, 38.39], [2.63, 0.85, 37.73], [3.84, 1.76, 37.17], [1.42, 7.13, 37.17], [0.21, 0.85, 36.6], [1.97, 6.2, 35.98], [3.3, 2.69, 35.97], [0.42, 4.23, 35.17], [1.54, 5.29, 34.72], [3.92, 3.47, 34.69], [2.84, 4.54, 34.16], [4.24, 2.41, 33.52], [0.93, 6.25, 33.57], [2.11, 1.27, 32.65], [3.52, 1.92, 32.15], [1.1, 0.08, 32.37], [4.47, 0.54, 31.78], [3.36, 2.83, 30.89]], "largest_force_eV_per_A": 0.033}, "notes_on_the_results": {"warnings": ["Alone, the slab of RhF₃ has states deep in its gap, as a face that isn't fully reconstructed does. Its bare levels, the dipole and the work may therefore be far from a real surface's, and so may the line-up where the crystals hardly bond.", "Alone, the slab of SiO₂ has states deep in its gap, as a face that isn't fully reconstructed does. Its bare levels, the dipole and the work may therefore be far from a real surface's, and so may the line-up where the crystals hardly bond.", "Alone, the slab of SiO₂ has rearranged, moving an atom of O by 2.2 Å. Its bare levels are that slab's, and the work is measured against it.", "The joined cell is the search's own, and wasn't started again from the lower bare film, so it may not be the lowest. A lower one would have a higher work, and could have another line-up and dipole.", "The comparison with measurements had each search's own bare slabs and joined cell, so it doesn't test a work that is found this way."], "why_null": "Values of bare_ionisation_energy_eV, bare_electron_affinity_eV, interface_dipole_eV and other_endings that aren't known to be sound are left out."}, "run_times": ["structure search with the learned potential PET-MAD and D3 (120 atoms): 522 s on 16 vCPUs (AMD EPYC).", "r²SCAN+rVV10 potentials and edges of a bulk crystal in our DFT code, 2 runs (6 to 8 atoms): 4 to 6 s each on 16 vCPUs (AMD EPYC).", "HSE06 band edges of a bulk crystal in our DFT code, 2 runs (6 to 8 atoms): 6 to 8 s each on 16 vCPUs (AMD EPYC).", "r²SCAN+rVV10 relaxation of a slab in our DFT code, 7 runs (48 to 120 atoms): 77 to 576 s each on 16 vCPUs (Intel Xeon).", "r²SCAN+rVV10 single point of a slab in our DFT code, 7 runs (48 to 120 atoms): 44 to 416 s each on 16 vCPUs (Intel Xeon).", "r²SCAN+rVV10 relaxation of the film that starts from the table's slab in our DFT code (48 atoms): 114 s on 16 vCPUs (Intel Xeon).", "r²SCAN+rVV10 single point of the film that starts from the table's slab in our DFT code (48 atoms): 40 s on 16 vCPUs (Intel Xeon).", "HSE06 band edges of RhF₃, at listed points and over the zone, in our DFT code (8 atoms): 13 s on 16 vCPUs (AMD EPYC).", "HSE06 band edges of SiO₂, at listed points and over the zone, in our DFT code (6 atoms): 9 s on 16 vCPUs (AMD EPYC)."]}